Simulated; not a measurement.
{"property": "segregation of a dopant, solute or vacancy to a planar fault", "host": "AlAs", "host_structure": "zinc-blende", "fault": "antiphase boundary on (1 1 0)", "guest": "Be on a site of Al, at a charge of −1", "series": ["Guests on sites of Al at the antiphase boundary on (1 1 0) in zinc-blende AlAs"], "definition": "A segregation energy is that of the cell with the guest at a site, less that with it at the reference, 9.1 Å from the fault's middle. A negative one means that the fault binds the guest. The two elements change places across the boundary, so that as built like atoms bond, as many of each. As the clean fault relaxed, its two sides moved 0.4 Å sideways from the ideal structure's. The cell has a uniform background of opposite charge, and no free carriers. The record is for this charge alone, which needn't be the stable one.", "method": "r²SCAN, with plane waves and PAW, in a fixed periodic cell of 216 sites, in which the faults lie 18 Å apart and the guest 11.4 Å from its images. The learned potential PET-MAD, which knows no charge, relaxed 20 starts, with the guest or its neighbours pushed off each site. r²SCAN relaxed every atom, from each ideal site, shaken and without symmetry. The plane waves faded out smoothly about a cutoff of 390 eV, with Gaussian smearing of 0.01 eV, and energies are taken to zero width. The k-mesh was 2×2×1, shifted off Γ. The DFT code's search for lower electronic states ran on each final structure, and included magnetic ones. HSE06 and PBEsol repeated the main sites as single points on r²SCAN's structures, at 300 and 300 eV. The structures were scaled by 0.999 for PBEsol, which brings the pure host to that functional's own volume. There is no spin–orbit coupling, and no vibration or temperature. Neighbours are listed out to 3.00 Å, or to 1.22 times the nearest one's distance if that is more.", "known_errors": "No segregation energy has been checked against a measurement. Wider or longer cells moved ten guests' energies by 0.003 eV (3%) on average, and at most by 0.019. A search with about three times the starts, and harder shakes, changed one of 32 cases drawn at random by over 0.01 eV: an interstitial H, by 0.08. None of those guests had a lone pair.", "segregation_energy_on_the_site_nearest_the_fault's_middle_eV": {"r2SCAN": 0.162, "HSE06": 0.153, "PBEsol": 0.13}, "agreement": "The methods agree on the sign. They span 0.032, or 22% of their mean size.", "lowest_site_near_the_fault": {"height_ang": -3.05, "segregation_energy_eV": {"r2SCAN": -0.011, "HSE06": -0.01, "PBEsol": -0.004}}, "sites": [{"height_ang": -0.99, "segregation_energy_eV": {"r2SCAN": 0.162, "HSE06": 0.153, "PBEsol": 0.13}, "r2SCAN": {"without_the_guest": {"neighbours_ang": "1 As at 2.462, 2 As at 2.484, 1 Al at 2.539"}, "neighbours_ang": "1 As at 2.285, 2 As at 2.294, 1 Al at 2.346", "move_off_the_site_ang": 0.07, "gap_on_a_mesh_that_misses_the_band_edges_eV": 1.04}}, {"height_ang": -3.05, "segregation_energy_eV": {"r2SCAN": -0.011, "HSE06": -0.01, "PBEsol": -0.004}, "r2SCAN": {"without_the_guest": {"neighbours_ang": "2 As at 2.451, 1 As at 2.470, 1 As at 2.492"}, "neighbours_ang": "2 As at 2.294, 1 As at 2.322, 1 As at 2.333", "move_off_the_site_ang": 0.01, "gap_on_a_mesh_that_misses_the_band_edges_eV": 1.24}}, {"height_ang": -5.09, "segregation_energy_eV": {"r2SCAN": -0.011}, "r2SCAN": {"without_the_guest": {"neighbours_ang": "1 As at 2.444, 3 As at 2.457"}, "neighbours_ang": "1 As at 2.284, 1 As at 2.297, 2 As at 2.306", "move_off_the_site_ang": 0.01, "gap_on_a_mesh_that_misses_the_band_edges_eV": 1.33}}, {"height_ang": -7.07, "segregation_energy_eV": {"r2SCAN": 0.015}, "r2SCAN": {"without_the_guest": {"neighbours_ang": "2 As at 2.458, 2 As at 2.467"}, "neighbours_ang": "2 As at 2.306, 1 As at 2.315, 1 As at 2.320", "move_off_the_site_ang": 0.01, "gap_on_a_mesh_that_misses_the_band_edges_eV": 1.43}}, {"height_ang": 9.09, "role": "the reference", "stands_at_eV": 0.0, "r2SCAN": {"without_the_guest": {"neighbours_ang": "2 As at 2.453, 2 As at 2.460"}, "neighbours_ang": "2 As at 2.299, 2 As at 2.310", "move_off_the_site_ang": 0.0, "gap_on_a_mesh_that_misses_the_band_edges_eV": 1.51}}], "clean_fault_r2SCAN": {"energy_mJ_per_m2": 978, "expansion_along_the_normal_ang": 0.1, "volume_for_each_site_ang3": 23.02}, "perfect_crystal_r2SCAN": {"space_group": "F-43m (216)", "unstrained_cell_to_which_the_indices_refer": {"a_ang": 5.679, "b_ang": 5.679, "c_ang": 5.679, "alpha": 90.0, "beta": 90.0, "gamma": 90.0}, "bulk_modulus_at_fixed_shape_and_sites_GPa": 76, "unstrained_gap_eV": 1.81}, "structures_r2SCAN": {"about": "The atoms are those nearest the guest, in Å from it, with z along the fault's normal.", "cell_ang": [[0.0, 11.358, 0.0], [-12.047, 0.0, 0.0], [0.0, 0.0, 36.341]], "at_a_height_of_-0.99_ang": ["Be 0.000 0.000 0.000", "As 0.001 -1.248 -1.914", "As 1.885 1.307 -0.034", "As -1.885 1.308 -0.035", "Al 0.000 -1.478 1.822", "As -1.998 2.555 2.090", "As 2.001 2.556 2.090", "Al -1.966 -2.696 -1.974", "Al 1.968 -2.696 -1.974", "Al 0.001 0.058 -3.972", "Al 3.972 -0.029 0.052", "Al -3.972 -0.029 0.052", "Al -1.996 2.898 -1.941", "Al 1.997 2.897 -1.941", "As 0.001 -0.371 4.076", "As 1.963 -3.051 2.108", "As -1.963 -3.051 2.108", "Al 0.001 4.025 2.024"], "at_the_reference": ["Be 0.000 0.000 0.000", "As 0.000 1.336 -1.871", "As 0.000 1.336 1.871", "As 1.889 -1.329 0.000", "As -1.889 -1.329 0.000", "Al 0.000 0.023 -3.925", "Al 0.000 0.023 3.925", "Al 1.961 2.795 -1.993", "Al -1.961 2.795 -1.993", "Al 1.961 2.795 1.993", "Al -1.961 2.795 1.993", "Al 1.995 -2.800 -1.958", "Al 1.995 -2.800 1.958", "Al -1.995 -2.800 -1.958", "Al -1.995 -2.800 1.959", "Al 3.968 -0.030 0.000", "Al -3.968 -0.030 0.000"]}, "run_times": ["r²SCAN relaxation of the perfect crystal, in the DFT code (2 atoms): 7 s on 8 vCPUs (AMD EPYC).", "a search of a boundary's structures on the learned potential PET-MAD (36 atoms): 32 s on 16 vCPUs (AMD EPYC).", "r²SCAN relaxation of a fault, with single points of it and of the perfect crystal, in the DFT code (36 atoms): 266 s on 16 vCPUs (AMD EPYC).", "a search of a guest's sites and forms on the learned potential PET-MAD (216 atoms): 89 s on 16 vCPUs (AMD EPYC).", "r²SCAN runs of the wide cell without a guest, in the DFT code, 2 runs (216 atoms): 43 to 139 s each on 16 vCPUs (AMD EPYC, AMD EPYC 9755).", "r²SCAN relaxation and single point of a guest at one site, in the DFT code, 5 runs (216 atoms): 536 to 772 s each on 16 vCPUs (AMD EPYC, Intel Xeon).", "HSE06 single points on r²SCAN's structures, in the DFT code (216 atoms): 66 s on one H100.", "PBEsol search for the perfect crystal's volume, in the DFT code (2 atoms): 4 s on 8 vCPUs (AMD EPYC).", "PBEsol single points on r²SCAN's structures, in the DFT code, 3 runs (216 atoms): 204 to 416 s each on 16 vCPUs (AMD EPYC 9755, Intel Xeon 6975P-C, Intel Xeon Platinum 8488C)."]}